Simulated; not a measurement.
{"series": "Wet etching by water, helped by H₂PO₄⁻, with 3 further water molecules: Si–OSiH₃, with F or CH₃ on the centre", "what_changes": "the number of CH₃ groups on the centre", "about": "These values are gathered from the members' own records, and the series may have further members that aren't given here. A pair of members is compared in the methods that have both. The methods disagree on it if two put it in opposite orders, each by more than any stated margin, and it's otherwise too close to tell if one is within that margin. Signs are counted likewise. A percentage is null where the mean size is within the margin. Agreement between methods doesn't show that they're right.", "quantities": [{"quantity": "the free-energy barrier at 25 °C, in kJ/mol, as the largest rise from the separate reactants, their complex or an intermediate", "methods_and_checks": ["Each cluster is a free molecule, whose name gives the bond that breaks after a dash, or as atoms 1 and 2 of its SMILES, and one step's rate isn't a film's etch rate. The functionals' values are def2-TZVPD single points by PySCF 2.15.1, in SMD water unless another continuum is named, on B3LYP-D4's structures, which a learned potential proposed, and with B3LYP-D4's vibrations. Any CCSD(T) is Psi4 1.11's DLPNO, with MP2's correction to the basis limit and ωB97M-V's solvation. The separate reactants are the cluster alone, and the etchant with its waters, each at 1 mol/L but for water, which is pure. Every method's barrier is along the path whose top is the lowest found by ωB97M-V, though it may start from a minimum beside that path, and every method's highest free energy is on that same path, which needn't be the lowest by the other methods. These calculations missed their check against measurements. ωB97M-V's barriers are 13 kJ/mol (17%) off on average for molecules in water, and order 49 of 53 clearly different pairs rightly, but its differences are about as far off as the measured ones are large. Against films' etch rates it's 27 kJ/mol (30%) off for Si, Ge and their compounds, and 44 (54%) too low for metals' oxides. It orders only 24 of 35 clear pairs of films rightly, and wrongly makes nitride faster than silica in dilute HF, and Ge slower than Si in H₂O₂.", "Water's own path also runs in such a bath, so a barrier above water's doesn't mean that this etchant slows the step."], "members": [{"member": "SiF₃–OSiH₃", "note": "Associative. Its record lists a doubt.", "ωB97M-V": 47.8, "PBE0-D3(BJ)": 44.6, "r²SCAN-D4": 45.6, "LC-ωPBE-D3(BJ)": 51.6, "ωB97M-V in C-PCM": 48.7}, {"member": "Si(CH₃)₃–OSiH₃", "note": "Direct.", "ωB97M-V": 128.6, "PBE0-D3(BJ)": 131.1, "r²SCAN-D4": 130.9, "LC-ωPBE-D3(BJ)": 126.7, "ωB97M-V in C-PCM": 151.2}], "agreement": {"margin": 4.0, "all methods": {"on_each_member's_sign": {"agree": 2, "disagree": 0}, "on_each_pair's_order": {"agree": 1, "disagree": 0}}, "PBE0-D3(BJ) against ωB97M-V": {"on_each_member's_sign": {"agree": 2, "disagree": 0}, "on_each_pair's_order": {"agree": 1, "disagree": 0}, "mean_difference": -0.35, "mean_absolute_difference_as_percent_of_the_mean_size": 3.2, "mean_absolute_difference_in_changes_between_members_as_percent_of_their_mean_size": 7.1}, "r²SCAN-D4 against ωB97M-V": {"on_each_member's_sign": {"agree": 2, "disagree": 0}, "on_each_pair's_order": {"agree": 1, "disagree": 0}, "mean_difference": 0.05, "mean_absolute_difference_as_percent_of_the_mean_size": 2.6, "mean_absolute_difference_in_changes_between_members_as_percent_of_their_mean_size": 5.6}, "LC-ωPBE-D3(BJ) against ωB97M-V": {"on_each_member's_sign": {"agree": 2, "disagree": 0}, "on_each_pair's_order": {"agree": 1, "disagree": 0}, "mean_difference": 0.95, "mean_absolute_difference_as_percent_of_the_mean_size": 3.2, "mean_absolute_difference_in_changes_between_members_as_percent_of_their_mean_size": 7.1}, "ωB97M-V in C-PCM against ωB97M-V": {"on_each_member's_sign": {"agree": 2, "disagree": 0}, "on_each_pair's_order": {"agree": 1, "disagree": 0}, "mean_difference": 11.8, "mean_absolute_difference_as_percent_of_the_mean_size": 13.3, "mean_absolute_difference_in_changes_between_members_as_percent_of_their_mean_size": 26.9}}}, {"quantity": "the path's highest free energy above the separate reactants at 25 °C, in kJ/mol", "methods_and_checks": ["Each cluster is a free molecule, whose name gives the bond that breaks after a dash, or as atoms 1 and 2 of its SMILES, and one step's rate isn't a film's etch rate. The functionals' values are def2-TZVPD single points by PySCF 2.15.1, in SMD water unless another continuum is named, on B3LYP-D4's structures, which a learned potential proposed, and with B3LYP-D4's vibrations. Any CCSD(T) is Psi4 1.11's DLPNO, with MP2's correction to the basis limit and ωB97M-V's solvation. The separate reactants are the cluster alone, and the etchant with its waters, each at 1 mol/L but for water, which is pure. Every method's barrier is along the path whose top is the lowest found by ωB97M-V, though it may start from a minimum beside that path, and every method's highest free energy is on that same path, which needn't be the lowest by the other methods. These calculations missed their check against measurements. ωB97M-V's barriers are 13 kJ/mol (17%) off on average for molecules in water, and order 49 of 53 clearly different pairs rightly, but its differences are about as far off as the measured ones are large. Against films' etch rates it's 27 kJ/mol (30%) off for Si, Ge and their compounds, and 44 (54%) too low for metals' oxides. It orders only 24 of 35 clear pairs of films rightly, and wrongly makes nitride faster than silica in dilute HF, and Ge slower than Si in H₂O₂.", "Water's own path also runs in such a bath, so a barrier above water's doesn't mean that this etchant slows the step."], "members": [{"member": "SiF₃–OSiH₃", "ωB97M-V": 32.8, "PBE0-D3(BJ)": 32.4, "r²SCAN-D4": 28.9, "LC-ωPBE-D3(BJ)": 34.2, "ωB97M-V in C-PCM": 34.9}, {"member": "Si(CH₃)₃–OSiH₃", "ωB97M-V": 128.6, "PBE0-D3(BJ)": 131.1, "r²SCAN-D4": 130.9, "LC-ωPBE-D3(BJ)": 126.7, "ωB97M-V in C-PCM": 151.2}], "agreement": {"margin": 4.0, "all methods": {"on_each_member's_sign": {"agree": 2, "disagree": 0}, "on_each_pair's_order": {"agree": 1, "disagree": 0}}, "PBE0-D3(BJ) against ωB97M-V": {"on_each_member's_sign": {"agree": 2, "disagree": 0}, "on_each_pair's_order": {"agree": 1, "disagree": 0}, "mean_difference": 1.05, "mean_absolute_difference_as_percent_of_the_mean_size": 1.8, "mean_absolute_difference_in_changes_between_members_as_percent_of_their_mean_size": 3.0}, "r²SCAN-D4 against ωB97M-V": {"on_each_member's_sign": {"agree": 2, "disagree": 0}, "on_each_pair's_order": {"agree": 1, "disagree": 0}, "mean_difference": -0.8, "mean_absolute_difference_as_percent_of_the_mean_size": 3.8, "mean_absolute_difference_in_changes_between_members_as_percent_of_their_mean_size": 6.5}, "LC-ωPBE-D3(BJ) against ωB97M-V": {"on_each_member's_sign": {"agree": 2, "disagree": 0}, "on_each_pair's_order": {"agree": 1, "disagree": 0}, "mean_difference": -0.25, "mean_absolute_difference_as_percent_of_the_mean_size": 2.0, "mean_absolute_difference_in_changes_between_members_as_percent_of_their_mean_size": 3.4}, "ωB97M-V in C-PCM against ωB97M-V": {"on_each_member's_sign": {"agree": 2, "disagree": 0}, "on_each_pair's_order": {"agree": 1, "disagree": 0}, "mean_difference": 12.3, "mean_absolute_difference_as_percent_of_the_mean_size": 15.3, "mean_absolute_difference_in_changes_between_members_as_percent_of_their_mean_size": 21.4}}}]}